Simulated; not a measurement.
{"material": "I4/mcm W₅Si₃(101) on C2/c Nb₂O₅(100)", "family": "metals on semiconductors and insulators", "design": {"substrate": "Nb2O5", "film": "W5Si3", "fit": 1}, "method": "One abrupt interface between two stoichiometric slabs in vacuum, at 0 K, with the film strained to the substrate. Indices are on the axes of each space group's standard setting. Each crystal was relaxed beforehand in r²SCAN+rVV10 in VASP. The learned potential PET-MAD ranked its faces and endings, and with D3 chose the arrangement, and but for magnetic metals and some other magnets set the film's thinning and inner displacements and each slab's far face, which DFT holds as they are. r²SCAN+rVV10 in our DFT code (PAW, 480 eV, dipole correction) relaxed up to 6 Å on each side of the interface, and the same atoms of each slab alone, for up to three pairs of endings. The values are those of the pair with the highest work of separation less the cost of its two cuts, which is the potential's less what the bare slabs gain in DFT. Band edges are those of the unstrained bulk crystals in HSE06, plus any spin–orbit shift from r²SCAN in VASP, lined up by the atoms' potentials in each slab's middle, and followed to the interface along any field there.", "check_against_measurements": {"summary": "The barriers were compared with published measurements on 249 pairs, whatever face was measured and with a pair's two barriers related by its measured gap, and were 0.45 eV off for electrons and 0.53 for holes (root mean square), with the largest misses on wide gaps. Their differences between two substrates under one metal beat predicting none, though for electrons only narrowly without the gaps of over 5 eV, but those between two metals on one substrate didn't: they were 0.44 eV off against 0.38, though 70% of those measured at 0.2 eV or more had the right sign. The works were compared with those of 62 pairs, mostly from liquid drops on ceramics or glass and then raised by 28% (the median by which the solid metals' calculated surface energies exceed their liquids' measured surface tensions), and were 0.76 J/m² too high on average, most of all on nitrides, SiC and diamond, and their differences were worse than predicting none (1.04 against 0.54 J/m²). The dipole is unchecked. Where two metals' barriers were calculated to differ by 0.65 eV or more, the measured difference was typically a third of that, so a ranking of metals is the calculation's, and may not hold in real contacts. The 25 electron barriers that were calculated at 0.6 eV or less, with 1.5 eV or more for holes, were 0.5 eV too low on average. About a fifth of the library was added after this comparison: most of its magnets, ordered alloys and semimetals, every crystal of over 24 atoms, and those with Pr, Nd or a noble gas. Eleven electron barriers with those metals, seven of them Cr's, were then 0.77 eV off, or 0.43 without Cr on BN, which was 2.2 eV too low. Three more were stopped unfinished.", "properties": {"electron barrier": {"bar": "missed, with an error in a change of substrate of 0.63 eV, against a bar of 0.40 and 1.31 for predicting no change", "least_change_taken_as_resolved": "0.65 eV"}, "hole barrier": {"bar": "missed, with an error in a change of substrate of 0.80 eV, against a bar of 0.40 and 1.71 for predicting no change", "least_change_taken_as_resolved": "0.8 eV"}}, "failed": {"a barrier's change between two metals on one substrate": "an error of 0.44 eV, against a bar of 0.40 and 0.38 for predicting no change", "work of separation": "an error in a change of 1.04 J/m², against a bar of 0.45 and 0.54 for predicting no change"}}, "known_limit": "Against measurements of liquid metals on crystals with a gap, this method's works of separation did worse than predicting no change. They are those of ideal, clean faces, and can be many times the measured ones, above all on diamond, SiC and nitrides. Our DFT code often warns that a k-mesh, which is shifted off Γ, lacks the crystal's symmetry. For 107 bulk crystals with that warning, the HSE06 gaps were within 0.1 eV of VASP's. Its effect on the slabs is untested.", "warnings": ["Nothing tests how far the two crystals would react in time, or whether this interface could be grown. Other faces, endings or oxygen contents can give very different values."], "caution": "Some of these results are doubtful; see the notes after them.", "substrate": {"formula": "Nb2O5", "space_group": "C2/c", "lattice_lengths_A": [12.77, 4.868, 5.545], "face": "(100)", "cells_in_the_ending": 1, "outer_planes_before_relaxing": "O₂, Nb₂ at 0.8 Å, O₂ at 1.2 Å, O₂ at 2.5 Å", "on_the_relaxed_bare_face": "each element's outermost atom lies at a depth of 0.0 Å for O and 0.8 Å for Nb", "hse06_gap_eV": 4.11, "r2scan_rvv10_gap_without_spin_orbit_coupling_eV": 3.09, "spin_orbit_coupling_included": true, "bare_ionisation_energy_eV": 8.87, "bare_electron_affinity_eV": 4.76}, "film": {"formula": "W5Si3", "space_group": "I4/mcm", "lattice_lengths_A": [9.595, 9.595, 4.925], "face": "(101)", "cells_in_the_ending": 1, "outer_planes_before_relaxing": "W, WSi at 0.5 Å, W₂Si at 0.8 Å, Si at 1.1 Å", "on_the_relaxed_bare_face": "each element's outermost atom lies at a depth of 0.0 Å for Si and 0.1 Å for W", "note": "The lattice lengths are the unstrained crystal's, and the bare levels the strained film's.", "bare_work_function_eV": 4.71}, "fit": "1 cell of W₅Si₃(101) on 2 of Nb₂O₅(100), with [1-1-1] along [011], in 54.0 Å² and 132 atoms; the film is strained by +2.8% and +1.5% in the plane and −1.5% along its normal", "values": {"electron_barrier_eV": 0.42, "hole_barrier_eV": 3.69, "work_of_separation_J_per_m2": 2.12, "shortest_distance_across_A": 1.73, "interface_dipole_eV": -0.47}, "standard_errors": {"work_of_separation_J_per_m2": 0.04, "electron_barrier_eV": 0.03, "hole_barrier_eV": 0.03, "interface_dipole_eV": 0.15, "shortest_distance_across_A": 0.16}, "definitions": {"electron_barrier_eV": "The substrate's conduction edge less the Fermi level.", "hole_barrier_eV": "The Fermi level less the substrate's valence edge.", "work_of_separation_J_per_m2": "The energy to part the interface into two relaxed slabs, with the film still strained.", "shortest_distance_across_A": "The shortest distance between an atom of the substrate and one of the film.", "interface_dipole_eV": "How far joining raises the film's levels against the substrate's, from where a common vacuum level puts them.", "standard_errors": "Rough allowances for tied endings, a field in a slab, charge in r²SCAN's bands or a semimetal's gap on the k-mesh. They aren't statistical, and leave out the method's own error."}, "search": ["the learned potential PET-MAD, with D3's dispersion, relaxed 48 placings of 3 pairs of endings, and has a work of separation of 2.01 J/m² for this one", "Nb₂O₅ ends, before relaxing and in one cell of its face, in O₂, Nb₂ at 0.8 Å, O₂ at 1.2 Å, O₂ at 2.5 Å", "W₅Si₃ ends, before relaxing and in one cell of its face, in W, WSi at 0.5 Å, W₂Si at 0.8 Å, Si at 1.1 Å"], "other_endings": ["in the same DFT with W₅Si₃ ending in W, W at 0.7 Å, WSi at 1.2 Å, W₂Si at 1.5 Å, which ranks 0.13 J/m² behind: electron barrier 0.48 eV, hole barrier 3.63 eV, dipole −0.77 eV and work of separation 2.19 J/m², with a bare work function of 4.47 eV for W₅Si₃ and W–O nearest across (its joined cell's furthest atom, of O, moved 1.03 Å; less sure, for states deep in a bare slab's gap)", "in the same DFT with W₅Si₃ ending in WSi, W₂Si at 0.4 Å, Si at 0.7 Å, W at 1.1 Å, which ranks 0.40 J/m² behind: electron barrier 0.26 eV, hole barrier 3.85 eV, dipole −0.42 eV and work of separation 1.93 J/m², with a bare work function of 4.60 eV for W₅Si₃ and Si–O nearest across (its joined cell's furthest atom, of O, moved 0.44 Å; less sure, for charge in r²SCAN's own bands and states deep in a bare slab's gap)", "another pair of endings ties with the first, in this ranking or in the potential's alone, so its values could have come first"], "bonding": "shortest distance across 1.73 Å (Si–O, the film's atom first); contacts within 1.17 times their covalent radii and 0.7 Å of both atoms' shortest: Si–O 1.9 per nm² at 1.73 Å, W–O 7.4 per nm² at 2.00–2.18 Å, Si–Nb 1.9 per nm² at 2.97 Å, W–Nb 1.9 per nm² at 3.05 Å", "structure": {"cell_A": [[4.868, 5.545, 0.0], [-4.868, 5.545, 0.0], [0.0, 0.0, 44.8]], "symbols": "O O Nb Nb O O O O O O Nb Nb O O O O Nb Nb O O O O O O Nb Nb O O O O Nb Nb O O O O O O Nb Nb O O O O Nb Nb O O O O O O Nb Nb O O O O Nb Nb O O O O O O Nb Nb O O O O Nb Nb O O O O O O Nb Nb O O W Si W W Si W Si W W Si W W Si W Si W W Si W W Si W Si W W Si W W Si W Si W W Si W W Si W Si W W Si W W Si W Si W", "substrate_atoms": 84, "positions_from_the_learned_potential_A": [[0.14, 5.12, 7.1], [-0.14, 7.89, 7.1], [1.08, 3.54, 7.9], [-1.09, 6.31, 7.9], [-2.54, 7.67, 7.88], [2.54, 4.9, 7.88], [-0.51, 6.41, 9.69], [0.51, 3.64, 9.69], [-2.15, 8.32, 11.03], [2.15, 5.55, 11.03], [-1.18, 6.86, 11.43], [1.18, 4.09, 11.43], [-0.35, 10.52, 12.23], [0.35, 2.2, 12.23], [-2.08, 6.69, 13.33], [2.08, 3.91, 13.33], [3.61, 4.81, 14.14], [1.26, 2.03, 14.14], [-0.28, 8.89, 14.52], [0.28, 0.57, 14.52], [1.95, 2.5, 15.86], [2.92, 5.27, 15.86], [0.28, 4.43, 17.2], [-0.28, 7.2, 17.2], [1.26, 2.97, 17.58], [-1.26, 5.74, 17.58], [-2.79, 6.63, 18.4], [2.79, 3.86, 18.4], [0.36, 2.81, 19.53], [-0.34, 5.58, 19.53], [-3.68, 6.44, 20.26], [-1.22, 9.2, 20.22], [2.16, 4.99, 20.75], [-2.14, 7.75, 20.72], [-0.4, 9.69, 21.96], [0.55, 1.28, 22.06], [-2.08, 6.12, 24.14], [2.2, 3.25, 23.49], [3.72, 4.43, 23.59], [1.17, 1.71, 23.78], [-0.36, 8.31, 24.72], [0.47, 5.38, 24.55], [0.14, 10.67, 7.1], [-0.14, 2.35, 7.1], [1.08, 9.08, 7.9], [3.78, 6.31, 7.9], [2.33, 7.67, 7.88], [-2.33, 4.9, 7.88], [-0.51, 0.87, 9.69], [0.51, 9.19, 9.69], [-2.15, 2.78, 11.03], [-2.72, 5.55, 11.03], [3.68, 6.86, 11.43], [1.18, 9.64, 11.43], [-0.35, 4.97, 12.23], [0.35, 7.74, 12.23], [2.79, 6.69, 13.33], [-2.79, 3.91, 13.33], [-1.26, 4.81, 14.14], [1.26, 7.58, 14.14], [-0.28, 3.34, 14.52], [0.28, 6.12, 14.52], [1.95, 8.04, 15.86], [-1.95, 5.27, 15.86], [0.28, 9.97, 17.2], [-0.28, 1.66, 17.2], [1.26, 8.51, 17.58], [3.61, 5.74, 17.58], [2.08, 6.63, 18.4], [-2.08, 3.86, 18.4], [0.35, 8.33, 19.51], [4.51, 5.57, 19.5], [1.19, 6.46, 20.32], [-1.2, 3.69, 20.27], [-2.71, 4.99, 20.71], [2.73, 7.77, 20.73], [-0.59, 4.19, 22.12], [0.53, 6.93, 22.1], [2.76, 6.04, 23.55], [-2.69, 3.27, 23.72], [-1.12, 4.38, 23.86], [1.18, 7.21, 23.85], [-0.22, 2.72, 24.64], [-4.58, 5.4, 24.56], [-1.41, 4.17, 37.7], [-0.85, 8.95, 37.54], [1.43, 2.89, 37.26], [-3.85, 5.18, 37.42], [0.83, 5.43, 37.56], [1.52, 7.92, 37.01], [-0.84, 1.69, 37.27], [-1.36, 6.62, 36.59], [2.96, 5.25, 36.04], [-2.45, 4.47, 35.39], [0.03, 3.94, 35.33], [0.75, 0.94, 35.3], [0.77, 6.44, 35.18], [0.03, 9.03, 35.03], [2.41, 3.0, 34.84], [2.93, 7.7, 34.44], [-1.43, 6.4, 33.82], [3.99, 5.57, 33.46], [1.5, 5.07, 33.17], [0.74, 2.08, 33.07], [0.76, 7.62, 33.04], [-3.38, 4.65, 32.95], [-0.88, 4.15, 32.71], [-1.42, 8.89, 32.3], [2.94, 7.56, 31.66], [-2.47, 6.75, 31.25], [0.03, 6.25, 31.02], [0.77, 3.27, 30.91], [0.76, 8.82, 30.92], [0.01, 0.27, 30.79], [2.41, 5.31, 30.51], [-1.91, 4.49, 30.15], [-1.41, 8.7, 29.51], [-0.88, 2.34, 29.14], [1.47, 7.4, 28.94], [0.75, 4.4, 28.7], [0.76, 9.99, 28.76], [-3.36, 6.94, 28.65], [-0.85, 6.43, 28.47], [3.48, 5.65, 27.98], [-1.99, 4.36, 27.37], [2.4, 3.56, 26.94], [0.03, 8.48, 26.85], [0.69, 5.66, 26.51], [-4.24, 5.45, 26.27], [0.05, 2.52, 26.68], [2.43, 7.49, 26.51], [-1.96, 6.73, 26.12]], "relaxed_positions_A": [[0.14, 5.12, 7.1], [-0.14, 7.89, 7.1], [1.08, 3.54, 7.9], [-1.09, 6.31, 7.9], [-2.54, 7.67, 7.88], [2.54, 4.9, 7.88], [-0.51, 6.41, 9.69], [0.51, 3.64, 9.69], [-2.15, 8.32, 11.03], [2.15, 5.55, 11.03], [-1.18, 6.86, 11.43], [1.18, 4.09, 11.43], [-0.35, 10.52, 12.23], [0.35, 2.2, 12.23], [-2.08, 6.69, 13.33], [2.08, 3.91, 13.33], [3.61, 4.81, 14.14], [1.26, 2.03, 14.14], [-0.28, 8.89, 14.52], [0.28, 0.57, 14.52], [1.95, 2.5, 15.86], [2.92, 5.27, 15.86], [0.28, 4.43, 17.2], [-0.28, 7.2, 17.2], [1.26, 2.97, 17.58], [-1.26, 5.74, 17.58], [-2.79, 6.63, 18.4], [2.79, 3.86, 18.4], [0.39, 2.81, 19.53], [-0.32, 5.58, 19.52], [-3.71, 6.46, 20.24], [-1.22, 9.19, 20.22], [2.19, 5.01, 20.75], [-2.14, 7.76, 20.76], [-0.32, 9.68, 21.9], [0.48, 1.28, 22.01], [-2.07, 6.27, 24.06], [2.21, 3.38, 23.44], [3.86, 4.42, 23.56], [1.25, 1.82, 23.63], [-0.25, 8.49, 24.61], [0.59, 5.45, 24.38], [0.14, 10.67, 7.1], [-0.14, 2.35, 7.1], [1.08, 9.08, 7.9], [3.78, 6.31, 7.9], [2.33, 7.67, 7.88], [-2.33, 4.9, 7.88], [-0.51, 0.87, 9.69], [0.51, 9.19, 9.69], [-2.15, 2.78, 11.03], [-2.72, 5.55, 11.03], [3.68, 6.86, 11.43], [1.18, 9.64, 11.43], [-0.35, 4.97, 12.23], [0.35, 7.74, 12.23], [2.79, 6.69, 13.33], [-2.79, 3.91, 13.33], [-1.26, 4.81, 14.14], [1.26, 7.58, 14.14], [-0.28, 3.34, 14.52], [0.28, 6.12, 14.52], [1.95, 8.04, 15.86], [-1.95, 5.27, 15.86], [0.28, 9.97, 17.2], [-0.28, 1.66, 17.2], [1.26, 8.51, 17.58], [3.61, 5.74, 17.58], [2.08, 6.63, 18.4], [-2.08, 3.86, 18.4], [0.33, 8.33, 19.48], [4.5, 5.56, 19.47], [1.25, 6.5, 20.32], [-1.11, 3.78, 20.48], [-2.7, 5.03, 20.68], [2.71, 7.8, 20.73], [-0.61, 4.14, 22.17], [0.5, 6.98, 22.04], [2.88, 6.12, 23.5], [-2.64, 3.32, 23.76], [-1.1, 4.46, 24.4], [1.38, 7.23, 23.7], [-0.2, 2.64, 24.56], [-4.56, 5.49, 24.52], [-1.53, 4.16, 37.66], [-0.97, 8.94, 37.5], [1.31, 2.88, 37.22], [-3.97, 5.17, 37.38], [0.71, 5.42, 37.52], [1.4, 7.91, 36.97], [-0.96, 1.68, 37.23], [-1.48, 6.61, 36.55], [2.84, 5.24, 36.0], [-2.57, 4.46, 35.35], [-0.09, 3.93, 35.29], [0.63, 0.93, 35.26], [0.65, 6.43, 35.14], [-0.09, 9.02, 34.99], [2.29, 2.99, 34.8], [2.81, 7.69, 34.4], [-1.55, 6.39, 33.78], [3.87, 5.56, 33.42], [1.38, 5.06, 33.13], [0.62, 2.07, 33.03], [0.64, 7.61, 33.0], [-3.5, 4.64, 32.91], [-1.0, 4.14, 32.67], [-1.54, 8.88, 32.26], [2.82, 7.55, 31.62], [-2.59, 6.74, 31.21], [-0.12, 6.21, 31.01], [0.64, 3.25, 30.84], [0.64, 8.8, 30.86], [-0.15, 0.25, 30.75], [2.27, 5.3, 30.48], [-2.02, 4.47, 30.17], [-1.54, 8.67, 29.44], [-1.0, 2.34, 29.05], [1.36, 7.39, 28.88], [0.68, 4.42, 28.62], [0.67, 9.99, 28.7], [-3.42, 6.94, 28.64], [-0.94, 6.38, 28.44], [3.44, 5.62, 27.89], [-2.09, 4.3, 27.28], [2.3, 3.47, 26.92], [-0.11, 8.53, 26.79], [0.5, 5.7, 26.36], [-4.3, 5.46, 26.23], [-0.04, 2.51, 26.57], [2.3, 7.47, 26.51], [-2.01, 6.64, 26.06]], "largest_force_eV_per_A": 0.052}, "notes_on_the_results": {"warnings": ["Alone, the slab of Nb₂O₅ has states deep in its gap, as a face that isn't fully reconstructed does. Its bare levels, the dipole and the work may therefore be far from a real surface's, and so may the line-up where the crystals hardly bond."]}, "run_times": ["structure search with the learned potential PET-MAD and D3 (132 atoms): 349 s on 16 vCPUs (AMD EPYC).", "r²SCAN+rVV10 potentials and edges of a bulk crystal in our DFT code (14 atoms): 8 s on 16 vCPUs (Intel Xeon).", "HSE06 band edges of a bulk crystal in our DFT code (14 atoms): 19 s on 16 vCPUs (Intel Xeon).", "r²SCAN+rVV10 relaxation of a slab in our DFT code, 7 runs (48 to 132 atoms): 78 to 670 s each on 16 vCPUs (AMD EPYC, Intel Xeon).", "r²SCAN+rVV10 single point of a slab in our DFT code, 7 runs (48 to 132 atoms): 40 to 348 s each on 16 vCPUs (AMD EPYC, Intel Xeon)."]}